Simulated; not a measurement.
{"material": "Pnma Ru₂Si(100) on R3m BaTiO₃(11-20)", "family": "metals on semiconductors and insulators", "design": {"substrate": "BaTiO3 R3m", "film": "Ru2Si", "fit": 1}, "method": "One abrupt interface between two stoichiometric slabs in vacuum, at 0 K, with the film strained to the substrate. Indices are on the axes of each space group's standard setting. Each crystal was relaxed beforehand in r²SCAN+rVV10 in VASP. The learned potential PET-MAD ranked its faces and endings, and with D3 chose the arrangement, and but for magnetic metals and some other magnets set the film's thinning and inner displacements and each slab's far face, which DFT holds as they are. r²SCAN+rVV10 in our DFT code (PAW, 480 eV, dipole correction) relaxed up to 6 Å on each side of the interface, and the same atoms of each slab alone, for up to three pairs of endings. The values are those of the pair with the highest work of separation less the cost of its two cuts, which is the potential's less what the bare slabs gain in DFT. Band edges are those of the unstrained bulk crystals in HSE06, plus any spin–orbit shift from r²SCAN in VASP, lined up by the atoms' potentials in each slab's middle, and followed to the interface along any field there.", "check_against_measurements": {"summary": "The barriers were compared with published measurements on 249 pairs, whatever face was measured and with a pair's two barriers related by its measured gap, and were 0.45 eV off for electrons and 0.53 for holes (root mean square), with the largest misses on wide gaps. Their differences between two substrates under one metal beat predicting none, though for electrons only narrowly without the gaps of over 5 eV, but those between two metals on one substrate didn't: they were 0.44 eV off against 0.38, though 70% of those measured at 0.2 eV or more had the right sign. The works were compared with those of 62 pairs, mostly from liquid drops on ceramics or glass and then raised by 28% (the median by which the solid metals' calculated surface energies exceed their liquids' measured surface tensions), and were 0.76 J/m² too high on average, most of all on nitrides, SiC and diamond, and their differences were worse than predicting none (1.04 against 0.54 J/m²). The dipole is unchecked. Where two metals' barriers were calculated to differ by 0.65 eV or more, the measured difference was typically a third of that, so a ranking of metals is the calculation's, and may not hold in real contacts. The 25 electron barriers that were calculated at 0.6 eV or less, with 1.5 eV or more for holes, were 0.5 eV too low on average. About a fifth of the library was added after this comparison: most of its magnets, ordered alloys and semimetals, every crystal of over 24 atoms, and those with Pr, Nd or a noble gas. Eleven electron barriers with those metals, seven of them Cr's, were then 0.77 eV off, or 0.43 without Cr on BN, which was 2.2 eV too low. Three more were stopped unfinished.", "properties": {"electron barrier": {"bar": "missed, with an error in a change of substrate of 0.63 eV, against a bar of 0.40 and 1.31 for predicting no change", "least_change_taken_as_resolved": "0.65 eV"}, "hole barrier": {"bar": "missed, with an error in a change of substrate of 0.80 eV, against a bar of 0.40 and 1.71 for predicting no change", "least_change_taken_as_resolved": "0.8 eV"}}, "failed": {"a barrier's change between two metals on one substrate": "an error of 0.44 eV, against a bar of 0.40 and 0.38 for predicting no change", "work of separation": "an error in a change of 1.04 J/m², against a bar of 0.45 and 0.54 for predicting no change"}}, "known_limit": "Against measurements of liquid metals on crystals with a gap, this method's works of separation did worse than predicting no change. They are those of ideal, clean faces, and can be many times the measured ones, above all on diamond, SiC and nitrides.", "warnings": ["Nothing tests how far the two crystals would react in time, or whether this interface could be grown. Other faces, endings or oxygen contents can give very different values."], "caution": "Some of these results are doubtful; see the notes after them.", "substrate": {"formula": "BaTiO3", "space_group": "R3m", "lattice_lengths_A": [5.654, 5.654, 6.944], "face": "(11-20)", "cells_in_the_ending": 1, "outer_planes_before_relaxing": "O, BaTiO at 1.4 Å, O₂ at 2.8 Å (the cut goes through a plane of O₂, and leaves it partly filled, with O)", "on_the_relaxed_bare_face": "each element's outermost atom lies at a depth of 0.0 Å for O, 1.0 Å for Ba and 1.2 Å for Ti", "hse06_gap_eV": 3.67, "r2scan_rvv10_gap_without_spin_orbit_coupling_eV": 2.6, "spin_orbit_coupling_included": true, "bare_ionisation_energy_eV": 7.02, "bare_electron_affinity_eV": 3.35}, "film": {"formula": "Ru2Si", "space_group": "Pnma", "lattice_lengths_A": [5.26, 4.004, 7.383], "face": "(100)", "cells_in_the_ending": 1, "outer_planes_before_relaxing": "Ru₂, RuSi at 1.0 Å, RuSi at 1.7 Å, Ru₂ at 2.7 Å", "on_the_relaxed_bare_face": "each element's outermost atom lies at a depth of 0.0 Å for Ru and 0.9 Å for Si", "note": "The lattice lengths are the unstrained crystal's, and the bare levels the strained film's.", "bare_work_function_eV": 4.25}, "fit": "3 cells of Ru₂Si(100) on 4 of BaTiO₃(11-20), with [010] along [1-10-1], in 90.7 Å² and 230 atoms; the film is strained by +2.3% and −0.1% in the plane and −0.9% along its normal", "values": {"electron_barrier_eV": 0.3, "hole_barrier_eV": 3.37, "work_of_separation_J_per_m2": 1.66, "shortest_distance_across_A": 1.92, "interface_dipole_eV": 0.6}, "standard_errors": {"work_of_separation_J_per_m2": 0.11, "electron_barrier_eV": 0.2, "hole_barrier_eV": 0.2, "interface_dipole_eV": 0.37, "shortest_distance_across_A": 0.1}, "definitions": {"electron_barrier_eV": "The substrate's conduction edge less the Fermi level.", "hole_barrier_eV": "The Fermi level less the substrate's valence edge.", "work_of_separation_J_per_m2": "The energy to part the interface into two relaxed slabs, with the film still strained.", "shortest_distance_across_A": "The shortest distance between an atom of the substrate and one of the film.", "interface_dipole_eV": "How far joining raises the film's levels against the substrate's, from where a common vacuum level puts them.", "standard_errors": "Rough allowances for tied endings, a field in a slab, charge in r²SCAN's bands or a semimetal's gap on the k-mesh. They aren't statistical, and leave out the method's own error."}, "search": ["the learned potential PET-MAD, with D3's dispersion, relaxed 48 placings of 3 pairs of endings, and has a work of separation of 1.70 J/m² for this one", "BaTiO₃ ends, before relaxing and in one cell of its face, in O, BaTiO at 1.4 Å, O₂ at 2.8 Å (the cut goes through a plane of O₂, and leaves it partly filled, with O)", "Ru₂Si ends, before relaxing and in one cell of its face, in Ru₂, RuSi at 1.0 Å, RuSi at 1.7 Å, Ru₂ at 2.7 Å"], "other_endings": ["in the same DFT with Ru₂Si ending in RuSi, Ru₂ at 1.1 Å, RuSi at 2.0 Å, RuSi at 2.7 Å, which ranks 0.09 J/m² behind: electron barrier 0.27 eV, hole barrier 3.40 eV, dipole +1.23 eV and work of separation 1.47 J/m², with a bare work function of 4.85 eV for Ru₂Si and Si–O nearest across (its joined cell's furthest atom, of O, moved 0.44 Å; less sure, for charge in r²SCAN's own bands)", "in the same DFT with Ru₂Si ending in Ru, RuSi at 0.9 Å, RuSi at 1.6 Å, Ru₂ at 2.6 Å (the cut goes through a plane of Ru₂, and leaves it partly filled, with Ru), which ranks 0.16 J/m² behind: electron barrier 0.35 eV, hole barrier 3.31 eV, dipole +0.84 eV and work of separation 1.43 J/m², with a bare work function of 4.54 eV for Ru₂Si and Si–O nearest across (its joined cell's furthest atom, of Ru, moved 0.82 Å; less sure, for charge in r²SCAN's own bands)", "another pair of endings ties with the first, in this ranking or in the potential's alone, so its values could have come first"], "bonding": "shortest distance across 1.92 Å (Ru–O, the film's atom first); contacts within 1.17 times their covalent radii and 0.7 Å of both atoms' shortest: Ru–O 9.9 per nm² at 1.92–2.28 Å, Ru–Ti 1.1 per nm² at 2.70 Å, Si–Ba 1.1 per nm² at 3.75 Å, Ru–Ba 2.2 per nm² at 3.79–4.13 Å", "structure": {"cell_A": [[4.002, 0.0, 0.0], [0.061, 22.658, 0.0], [0.0, 0.0, 46.08]], "symbols": "O Ba Ti O O O Ba Ti O O O Ba Ti O O O Ba Ti O O O Ba Ti O O O Ba Ti O O O Ba Ti O O O Ba Ti O O O Ba Ti O O O Ba Ti O O O Ba Ti O O O Ba Ti O O O Ba Ti O O O Ba Ti O O O Ba Ti O O O Ba Ti O O O Ba Ti O O O Ba Ti O O O Ba Ti O O O Ba Ti O O O Ba Ti O O O Ba Ti O O O Ba Ti O O O Ba Ti O O O Ba Ti O O O Ba Ti O O O Ba Ti O O O Ba Ti O O Ru Si Si Ru Ru Ru Ru Si Si Ru Ru Ru Ru Si Si Ru Ru Ru Ru Si Si Ru Ru Ru Ru Si Si Ru Ru Ru Ru Si Si Ru Ru Ru Ru Si Si Ru Ru Ru Ru Si Si Ru Ru Ru Ru Si Si Ru Ru Ru Ru Si Si Ru Ru Ru Ru Si Si Ru Ru Ru Ru Si Si Ru Ru Ru Ru Si Si Ru Ru Ru Ru Si Si Ru Ru Ru Ru Si Si Ru Ru Ru", "substrate_atoms": 140, "positions_from_the_learned_potential_A": [[1.98, 4.23, 6.79], [4.0, 5.64, 7.83], [2.0, 3.03, 8.05], [3.96, 2.67, 7.97], [1.97, 4.16, 9.46], [1.96, 1.24, 9.31], [4.01, 2.82, 10.82], [2.06, 0.08, 10.77], [3.94, 5.61, 10.77], [1.96, 1.34, 12.19], [1.97, 4.17, 12.22], [4.01, 5.66, 13.62], [2.05, 2.89, 13.62], [3.94, 2.77, 13.62], [1.97, 4.17, 15.01], [1.96, 1.34, 15.05], [4.01, 2.83, 16.45], [2.04, 0.05, 16.45], [3.95, 5.6, 16.45], [1.96, 1.34, 17.84], [1.97, 4.17, 17.88], [4.01, 5.66, 19.27], [2.05, 2.89, 19.27], [3.94, 2.77, 19.27], [1.98, 4.16, 20.69], [1.95, 1.33, 20.73], [3.98, 2.8, 22.04], [2.06, 22.65, 22.03], [3.97, 5.58, 22.15], [1.96, 1.24, 23.54], [1.99, 4.11, 23.52], [0.03, 5.44, 24.97], [1.86, 2.76, 24.77], [0.03, 2.61, 24.82], [2.08, 3.9, 26.28], [1.99, 9.9, 6.79], [4.01, 11.31, 7.83], [2.02, 8.7, 8.05], [3.98, 8.33, 7.97], [1.99, 9.82, 9.46], [1.97, 6.91, 9.31], [4.02, 8.49, 10.82], [2.07, 5.74, 10.77], [3.96, 11.28, 10.77], [1.98, 7.0, 12.19], [1.98, 9.83, 12.22], [4.03, 11.33, 13.62], [2.06, 8.55, 13.62], [3.96, 8.44, 13.62], [1.98, 9.83, 15.01], [1.98, 7.0, 15.05], [4.02, 8.49, 16.45], [2.05, 5.72, 16.45], [3.96, 11.27, 16.45], [1.98, 7.0, 17.84], [1.98, 9.83, 17.88], [4.03, 11.33, 19.27], [2.06, 8.55, 19.27], [3.96, 8.44, 19.27], [2.0, 9.85, 20.69], [1.99, 7.0, 20.77], [0.04, 8.46, 22.1], [2.07, 5.7, 22.12], [3.97, 11.27, 22.23], [2.03, 6.89, 23.63], [2.01, 9.7, 23.47], [0.12, 11.43, 25.15], [2.08, 8.52, 24.92], [0.07, 8.22, 25.13], [2.14, 10.08, 25.91], [2.01, 15.56, 6.79], [4.03, 16.97, 7.83], [2.04, 14.36, 8.05], [3.99, 14.0, 7.97], [2.0, 15.49, 9.46], [1.99, 12.57, 9.31], [4.04, 14.15, 10.82], [2.09, 11.41, 10.77], [3.97, 16.94, 10.77], [1.99, 12.67, 12.19], [2.0, 15.5, 12.22], [4.04, 16.99, 13.62], [2.08, 14.22, 13.62], [3.97, 14.1, 13.62], [2.0, 15.5, 15.01], [1.99, 12.67, 15.05], [4.04, 14.16, 16.45], [2.07, 11.38, 16.45], [3.98, 16.93, 16.45], [1.99, 12.67, 17.84], [2.0, 15.5, 17.88], [4.04, 16.99, 19.27], [2.08, 14.22, 19.27], [3.97, 14.1, 19.27], [2.0, 15.49, 20.69], [2.01, 12.66, 20.82], [0.05, 14.13, 22.12], [2.12, 11.36, 22.18], [3.97, 16.92, 22.1], [2.05, 12.68, 23.7], [2.01, 15.49, 23.52], [4.02, 17.03, 24.89], [2.1, 14.32, 24.98], [4.03, 14.17, 25.13], [1.94, 15.86, 26.19], [2.02, 21.23, 6.79], [4.04, 22.64, 7.83], [2.05, 20.02, 8.05], [4.01, 19.66, 7.97], [2.02, 21.15, 9.46], [2.0, 18.24, 9.31], [4.05, 19.82, 10.82], [2.1, 17.07, 10.77], [3.99, 22.61, 10.77], [2.01, 18.33, 12.19], [2.02, 21.16, 12.22], [4.06, 22.65, 13.62], [2.09, 19.88, 13.62], [3.99, 19.76, 13.62], [2.02, 21.16, 15.01], [2.01, 18.33, 15.05], [4.05, 19.82, 16.45], [2.09, 17.05, 16.45], [3.99, 22.6, 16.45], [2.01, 18.33, 17.84], [2.02, 21.16, 17.88], [4.06, 22.65, 19.27], [2.09, 19.88, 19.27], [3.99, 19.76, 19.27], [2.01, 21.17, 20.68], [2.01, 18.33, 20.73], [4.03, 19.78, 22.05], [2.07, 17.01, 22.08], [3.98, 22.57, 22.08], [1.96, 18.29, 23.52], [1.97, 21.12, 23.47], [3.89, 22.54, 24.83], [2.07, 19.84, 24.83], [3.91, 19.69, 24.84], [1.86, 21.1, 26.18], [0.46, 16.66, 39.29], [0.46, 19.04, 39.0], [2.41, 0.38, 38.58], [2.47, 20.44, 38.36], [2.46, 17.89, 37.81], [0.47, 21.93, 37.65], [0.46, 19.41, 36.67], [0.45, 16.8, 36.81], [2.46, 20.71, 36.01], [2.41, 0.61, 36.02], [2.46, 18.33, 35.19], [0.47, 21.6, 35.02], [0.45, 16.66, 34.25], [0.46, 19.2, 34.1], [2.41, 0.32, 33.57], [2.47, 20.44, 33.41], [2.46, 17.77, 32.6], [0.49, 22.08, 32.42], [0.48, 19.43, 31.68], [0.44, 16.95, 31.41], [2.52, 20.64, 30.95], [2.45, 0.54, 30.88], [2.45, 18.35, 29.99], [0.52, 21.45, 29.8], [0.42, 16.57, 28.95], [0.38, 19.01, 28.57], [2.91, 0.17, 28.6], [2.37, 20.31, 28.06], [2.29, 17.68, 27.49], [1.11, 22.57, 27.45], [0.44, 9.11, 39.29], [0.44, 11.49, 39.0], [2.45, 15.48, 38.58], [2.45, 12.88, 38.36], [2.44, 10.34, 37.81], [0.45, 14.38, 37.65], [0.44, 11.86, 36.67], [0.43, 9.25, 36.81], [2.44, 13.16, 36.01], [2.45, 15.71, 36.02], [2.44, 10.77, 35.19], [0.45, 14.05, 35.02], [0.43, 9.11, 34.25], [0.44, 11.65, 34.1], [2.45, 15.42, 33.57], [2.45, 12.88, 33.41], [2.44, 10.22, 32.6], [0.44, 14.56, 32.41], [0.43, 11.9, 31.65], [0.42, 9.32, 31.66], [2.45, 13.18, 30.99], [2.44, 15.66, 30.84], [2.41, 10.87, 30.05], [0.46, 13.95, 29.78], [0.37, 9.26, 29.27], [0.45, 11.67, 28.74], [2.48, 15.24, 28.5], [2.49, 12.88, 28.14], [2.34, 9.71, 27.78], [0.57, 14.46, 27.17], [0.42, 1.55, 39.29], [0.42, 3.94, 39.0], [2.43, 7.93, 38.58], [2.43, 5.33, 38.36], [2.42, 2.78, 37.81], [0.43, 6.83, 37.65], [0.42, 4.3, 36.67], [0.41, 1.7, 36.81], [2.42, 5.61, 36.01], [2.43, 8.16, 36.02], [2.42, 3.22, 35.19], [0.42, 6.49, 35.02], [0.41, 1.56, 34.25], [0.42, 4.1, 34.1], [2.43, 7.87, 33.57], [2.43, 5.33, 33.41], [2.42, 2.67, 32.6], [0.41, 6.98, 32.42], [0.43, 4.38, 31.62], [0.43, 1.78, 31.61], [2.41, 5.64, 30.99], [2.4, 8.1, 30.86], [2.46, 3.29, 30.08], [0.37, 6.49, 29.71], [0.54, 1.78, 29.19], [0.37, 4.2, 28.89], [2.35, 7.46, 28.52], [2.34, 5.15, 27.94], [2.44, 2.43, 27.67], [0.34, 7.72, 27.23]], "relaxed_positions_A": [[1.98, 4.23, 6.79], [4.0, 5.64, 7.83], [2.0, 3.03, 8.05], [3.96, 2.67, 7.97], [1.97, 4.16, 9.46], [1.96, 1.24, 9.31], [4.01, 2.82, 10.82], [2.06, 0.08, 10.77], [3.94, 5.61, 10.77], [1.96, 1.34, 12.19], [1.97, 4.17, 12.22], [4.01, 5.66, 13.62], [2.05, 2.89, 13.62], [3.94, 2.77, 13.62], [1.97, 4.17, 15.01], [1.96, 1.34, 15.05], [4.01, 2.83, 16.45], [2.04, 0.05, 16.45], [3.95, 5.6, 16.45], [1.96, 1.34, 17.84], [1.97, 4.17, 17.88], [4.01, 5.66, 19.27], [2.05, 2.89, 19.27], [3.94, 2.77, 19.27], [1.98, 4.16, 20.67], [1.95, 1.34, 20.7], [3.98, 2.81, 22.03], [2.07, 22.65, 22.03], [3.96, 5.59, 22.13], [1.96, 1.26, 23.51], [1.99, 4.14, 23.51], [0.01, 5.44, 24.99], [1.88, 2.77, 24.76], [0.02, 2.64, 24.79], [2.09, 3.9, 26.29], [1.99, 9.9, 6.79], [4.01, 11.31, 7.83], [2.02, 8.7, 8.05], [3.98, 8.33, 7.97], [1.99, 9.82, 9.46], [1.97, 6.91, 9.31], [4.02, 8.49, 10.82], [2.07, 5.74, 10.77], [3.96, 11.28, 10.77], [1.98, 7.0, 12.19], [1.98, 9.83, 12.22], [4.03, 11.33, 13.62], [2.06, 8.55, 13.62], [3.96, 8.44, 13.62], [1.98, 9.83, 15.01], [1.98, 7.0, 15.05], [4.02, 8.49, 16.45], [2.05, 5.72, 16.45], [3.96, 11.27, 16.45], [1.98, 7.0, 17.84], [1.98, 9.83, 17.88], [4.03, 11.33, 19.27], [2.06, 8.55, 19.27], [3.96, 8.44, 19.27], [2.0, 9.83, 20.66], [1.99, 7.0, 20.75], [0.04, 8.48, 22.12], [2.08, 5.72, 22.13], [3.98, 11.28, 22.19], [2.03, 6.92, 23.61], [2.01, 9.75, 23.46], [0.12, 11.46, 25.11], [2.07, 8.54, 24.95], [0.08, 8.25, 25.11], [2.14, 10.12, 25.91], [2.01, 15.56, 6.79], [4.03, 16.97, 7.83], [2.04, 14.36, 8.05], [3.99, 14.0, 7.97], [2.0, 15.49, 9.46], [1.99, 12.57, 9.31], [4.04, 14.15, 10.82], [2.09, 11.41, 10.77], [3.97, 16.94, 10.77], [1.99, 12.67, 12.19], [2.0, 15.5, 12.22], [4.04, 16.99, 13.62], [2.08, 14.22, 13.62], [3.97, 14.1, 13.62], [2.0, 15.5, 15.01], [1.99, 12.67, 15.05], [4.04, 14.16, 16.45], [2.07, 11.38, 16.45], [3.98, 16.93, 16.45], [1.99, 12.67, 17.84], [2.0, 15.5, 17.88], [4.04, 16.99, 19.27], [2.08, 14.22, 19.27], [3.97, 14.1, 19.27], [1.99, 15.5, 20.66], [2.01, 12.67, 20.78], [0.05, 14.13, 22.11], [2.11, 11.37, 22.2], [3.96, 16.93, 22.08], [2.05, 12.68, 23.65], [2.01, 15.5, 23.48], [4.02, 17.09, 24.89], [2.08, 14.38, 24.98], [4.02, 14.21, 25.12], [1.92, 15.88, 26.13], [2.02, 21.23, 6.79], [4.04, 22.64, 7.83], [2.05, 20.02, 8.05], [4.01, 19.66, 7.97], [2.02, 21.15, 9.46], [2.0, 18.24, 9.31], [4.05, 19.82, 10.82], [2.1, 17.07, 10.77], [3.99, 22.61, 10.77], [2.01, 18.33, 12.19], [2.02, 21.16, 12.22], [4.06, 22.65, 13.62], [2.09, 19.88, 13.62], [3.99, 19.76, 13.62], [2.02, 21.16, 15.01], [2.01, 18.33, 15.05], [4.05, 19.82, 16.45], [2.09, 17.05, 16.45], [3.99, 22.6, 16.45], [2.01, 18.33, 17.84], [2.02, 21.16, 17.88], [4.06, 22.65, 19.27], [2.09, 19.88, 19.27], [3.99, 19.76, 19.27], [2.01, 21.19, 20.65], [2.0, 18.35, 20.7], [4.03, 19.78, 22.06], [2.08, 17.03, 22.08], [3.98, 22.59, 22.05], [1.97, 18.3, 23.49], [1.98, 21.14, 23.43], [3.92, 22.57, 24.8], [2.06, 19.89, 24.85], [3.94, 19.73, 24.83], [1.92, 21.2, 26.13], [0.44, 16.66, 39.33], [0.45, 19.05, 39.05], [2.4, 0.38, 38.62], [2.45, 20.44, 38.4], [2.45, 17.89, 37.85], [0.46, 21.94, 37.69], [0.45, 19.41, 36.72], [0.44, 16.81, 36.85], [2.45, 20.72, 36.06], [2.4, 0.61, 36.07], [2.45, 18.33, 35.24], [0.45, 21.6, 35.06], [0.44, 16.67, 34.3], [0.45, 19.21, 34.14], [2.4, 0.32, 33.61], [2.45, 20.44, 33.45], [2.44, 17.77, 32.64], [0.46, 22.09, 32.47], [0.48, 19.44, 31.7], [0.43, 16.96, 31.45], [2.51, 20.63, 31.0], [2.42, 0.49, 30.93], [2.46, 18.34, 30.01], [0.51, 21.45, 29.83], [0.4, 16.61, 28.98], [0.38, 19.12, 28.71], [2.87, 0.13, 28.64], [2.35, 20.29, 28.04], [2.28, 17.64, 27.53], [1.08, 22.58, 27.47], [0.42, 9.11, 39.33], [0.43, 11.49, 39.05], [2.44, 15.49, 38.62], [2.43, 12.89, 38.4], [2.43, 10.34, 37.85], [0.44, 14.39, 37.69], [0.43, 11.86, 36.72], [0.42, 9.25, 36.85], [2.43, 13.16, 36.06], [2.44, 15.72, 36.07], [2.43, 10.78, 35.24], [0.43, 14.05, 35.06], [0.42, 9.11, 34.3], [0.43, 11.65, 34.14], [2.44, 15.43, 33.61], [2.43, 12.89, 33.45], [2.42, 10.22, 32.64], [0.43, 14.58, 32.46], [0.42, 11.93, 31.66], [0.41, 9.34, 31.67], [2.43, 13.16, 30.99], [2.43, 15.64, 30.9], [2.41, 10.8, 30.06], [0.44, 14.01, 29.82], [0.37, 9.26, 29.24], [0.43, 11.7, 28.85], [2.47, 15.18, 28.59], [2.45, 12.86, 28.21], [2.34, 9.66, 27.76], [0.54, 14.55, 27.19], [0.4, 1.56, 39.33], [0.41, 3.94, 39.05], [2.42, 7.94, 38.62], [2.41, 5.33, 38.4], [2.41, 2.79, 37.85], [0.42, 6.83, 37.69], [0.41, 4.31, 36.72], [0.4, 1.7, 36.85], [2.41, 5.61, 36.06], [2.42, 8.16, 36.07], [2.41, 3.22, 35.24], [0.41, 6.5, 35.06], [0.4, 1.56, 34.3], [0.41, 4.1, 34.14], [2.42, 7.87, 33.61], [2.41, 5.34, 33.45], [2.4, 2.67, 32.64], [0.4, 6.98, 32.44], [0.4, 4.39, 31.65], [0.41, 1.79, 31.65], [2.39, 5.61, 31.02], [2.39, 8.1, 30.87], [2.43, 3.25, 30.09], [0.37, 6.49, 29.72], [0.5, 1.76, 29.23], [0.35, 4.15, 28.93], [2.35, 7.41, 28.51], [2.33, 5.09, 28.02], [2.37, 2.35, 27.62], [0.34, 7.72, 27.2]], "largest_force_eV_per_A": 0.061}, "notes_on_the_results": {"warnings": ["BaTiO₃'s bare levels, and so the dipole, are those of its partly filled plane, and may be far from a real surface's. So may the line-up, where the crystals hardly bond.", "The Fermi level has reached r²SCAN's own conduction band, whose carriers hold it back, so the barriers are less sure. The edges are read just behind the relaxed atoms."]}, "run_times": ["structure search with the learned potential PET-MAD and D3 (230 atoms): 599 s on 16 vCPUs (AMD EPYC).", "r²SCAN+rVV10 potentials and edges of a bulk crystal in our DFT code (5 atoms): 8 s on 16 vCPUs (Intel Xeon).", "HSE06 band edges of a bulk crystal in our DFT code (5 atoms): 6 s on 16 vCPUs (AMD EPYC).", "r²SCAN+rVV10 relaxation of a slab in our DFT code, 7 runs (90 to 230 atoms): 248 to 3,764 s each on 16 vCPUs (AMD EPYC, Intel Xeon).", "r²SCAN+rVV10 single point of a slab in our DFT code, 3 runs (230 atoms): 364 to 646 s each on 60 vCPUs (AMD EPYC, Intel Xeon).", "r²SCAN+rVV10 single point of a slab in our DFT code, 4 runs (90 to 140 atoms): 124 to 318 s each on 16 vCPUs (Intel Xeon)."]}